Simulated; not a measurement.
{"series": "Adsorption of the compounds SiX4 on hydroxylated hexagonal La₂O₃(0001), with 10.0 OH per nm²", "what_changes": "the ligands", "about": "These values are gathered from the members' own records, and the series may have further members that aren't given here. A pair of members is compared in the methods that have both. The methods disagree on it if two put it in opposite orders, each by more than any stated margin, and it's otherwise too close to tell if one is within that margin. Signs are counted likewise. A percentage is null where the mean size is within the margin. Agreement between methods doesn't show that they're right.", "quantities": [{"quantity": "adsorption energy, in eV", "methods_and_checks": ["Plane-wave PAW DFT, with one adsorbate in a periodic slab's cell. A learned potential proposed the poses, r²SCAN+rVV10 relaxed the best, and the other functionals took its lowest structure, which they relaxed again on metals and left as it was elsewhere, so another form may be lower in them. Each value is for the lowest structure found in which the adsorbate stays whole, counted from the clean slab and the free adsorbate, and is negative for binding. A member that reacted in every start, or in effect in its lowest structure, is missing. Reactions weren't searched for and no barrier was calculated, so a member with no remark on a lower product may be only metastable too. Members can also differ in their cell, as each one's coverage shows, and unlike surfaces in their slab's thickness and in how fully they're ended."], "members": [{"member": "SiH4", "note": "0.8 per nm²; Si bonded to the surface's O at 1.94 Å; counted from a metastable form of the clean slab; its class is unchecked against measurements", "r²SCAN+rVV10": -0.39, "rev-vdW-DF2": -0.25, "RPBE-D3": -0.23, "HSE06-D3": -0.56, "ωB97M-V": -0.38}, {"member": "SiF4", "note": "0.8 per nm²; Si bonded to the surface's O at 1.63 Å, hydrogen-bonded, with 3 La–O bonds of the slab opened; counted from a metastable form of the clean slab; its class is unchecked against measurements", "r²SCAN+rVV10": -2.55, "rev-vdW-DF2": -2.14, "RPBE-D3": -1.84, "HSE06-D3": -2.51, "ωB97M-V": -2.61}, {"member": "SiCl4", "note": "0.8 per nm²; Si bonded to the surface's O at 1.60 Å, hydrogen-bonded, with 1 O–H bond of the slab opened; counted from a metastable form of the clean slab; the search also met a lower product of a reaction, at -3.16 eV in r²SCAN+rVV10; its class is unchecked against measurements", "r²SCAN+rVV10": -2.57, "rev-vdW-DF2": -2.28, "RPBE-D3": -2.1, "HSE06-D3": -2.87, "ωB97M-V": -2.56}, {"member": "SiMe4", "note": "0.8 per nm²; no bond to the surface; counted from a metastable form of the clean slab; its class is unchecked against measurements", "r²SCAN+rVV10": -0.52, "rev-vdW-DF2": -0.41, "RPBE-D3": -0.58, "HSE06-D3": -0.67, "ωB97M-V": -0.54}, {"member": "Si(OEt)4", "note": "0.8 per nm²; Si bonded to the surface's O at 1.72 Å, hydrogen-bonded; counted from a metastable form of the clean slab; its class is unchecked against measurements", "r²SCAN+rVV10": -1.63, "rev-vdW-DF2": -1.32, "RPBE-D3": -1.32, "HSE06-D3": -1.84, "ωB97M-V": -1.66}], "agreement": {"margin": 0.05, "all methods": {"on_each_member's_sign": {"agree": 5, "disagree": 0}, "on_each_pair's_order": {"agree": 9, "disagree": 0, "too_close_to_tell": 1}}, "rev-vdW-DF2 against r²SCAN+rVV10": {"on_each_member's_sign": {"agree": 5, "disagree": 0}, "on_each_pair's_order": {"agree": 9, "disagree": 0, "too_close_to_tell": 1}, "mean_difference": 0.252, "mean_absolute_difference_as_percent_of_the_mean_size": 16.4, "mean_absolute_difference_in_changes_between_members_as_percent_of_their_mean_size": 12.1}, "RPBE-D3 against r²SCAN+rVV10": {"on_each_member's_sign": {"agree": 5, "disagree": 0}, "on_each_pair's_order": {"agree": 9, "disagree": 0, "too_close_to_tell": 1}, "mean_difference": 0.318, "mean_absolute_difference_as_percent_of_the_mean_size": 22.3, "mean_absolute_difference_in_changes_between_members_as_percent_of_their_mean_size": 29.0}, "HSE06-D3 against r²SCAN+rVV10": {"on_each_member's_sign": {"agree": 5, "disagree": 0}, "on_each_pair's_order": {"agree": 9, "disagree": 0, "too_close_to_tell": 1}, "mean_difference": -0.158, "mean_absolute_difference_as_percent_of_the_mean_size": 11.4, "mean_absolute_difference_in_changes_between_members_as_percent_of_their_mean_size": 11.6}, "ωB97M-V against r²SCAN+rVV10": {"on_each_member's_sign": {"agree": 5, "disagree": 0}, "on_each_pair's_order": {"agree": 9, "disagree": 0, "too_close_to_tell": 1}, "mean_difference": -0.018, "mean_absolute_difference_as_percent_of_the_mean_size": 1.7, "mean_absolute_difference_in_changes_between_members_as_percent_of_their_mean_size": 2.8}}}]}